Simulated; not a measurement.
{"property": "binding of a point defect to a dislocation", "host": "W", "host_structure": "bcc", "dislocation": "1/2⟨111⟩ edge dislocation", "burgers_vector": "1/2⟨111⟩, 2.73 Å long", "line": "⟨112⟩", "glide_plane": "{110}", "defect": "Pt in place of W", "series": ["Substitutes for W, and its vacancy, at the 1/2⟨111⟩ edge dislocation in W, by defect", "Pt in place of W at the dislocations of W, by dislocation", "Substitutional Pt at the 1/2⟨111⟩ edge dislocation in bcc elements, by host"], "definition": "The defect's energy in the perfect crystal less that at its best place found at the core, each over the same cell without it, so that a positive value means attraction. The defect is defined by the atoms added and removed, and may take any shape.", "cell": "A periodic cell of 609 atoms, 7.7 Å long along the line, has two straight dislocations of opposite sign. Each lies 24 Å from the nearest other, and the cell was strained to cancel its mean normal stresses across the line, which leaves shear stresses of up to 0.2 GPa. One dislocation takes the defect.", "method": "Plane-wave PAW DFT in our DFT code, at 0 K, with no vibrations or spin–orbit coupling. Every run has a cutoff of 330 eV (the middle of its fade, and below the program's default for many elements), with our DFT code's larger frozen core for W, and Gaussian smearing of 0.25 eV. PBEsol relaxed the structures, at its own lattice. The values in r²SCAN and RPBE are single points on those, scaled to each one's own volume. Each supercell's energy follows our DFT code's search for lower electronic states, magnetic ones included. The reference is a perfect supercell of 216 atoms with the same length along the line. Forces are under 0.02 eV/Å, with the atoms over 11 Å across the line from the defect held, on a 1×1×2 k-mesh that is shifted by a quarter step. Half-shifted meshes of 2×2×8 and 3×3×8 in the two cells, run from the same moments with no new search, change PBEsol's binding by +0.04 eV, which is added to each method's value. They also decide between places within 0.08 eV.", "search": "At the core the learned potential PET-MAD made 48 relaxations, from unlike sites and from random leaps. DFT relaxed 6 structures: the lowest of those and some sites picked for their strain or bonding. The perfect crystal was searched likewise, with 1 in DFT.", "known_errors": "This kind of calculation narrowly missed its check against measurements. r²SCAN gave 9 of 13 bindings within a factor of 1.5 (median error 18%), while H in Al, N in Fe, O in Ta and Ag in Al were 36 to 70% too weak. Differences between like cases had 13 of 16 signs right, but a median error of 53%, where 50% was allowed. That covers only the hosts Al, Fe, Ni, Cu, Ag, Ta and W. In a test with embedded-atom potentials, this cell bound a vacancy 6% more strongly in W and 2% more strongly in Fe than a cell over twice as wide. In 5 DFT repeats, a line at least half as long again changed the binding by 0.015 eV (3%) on average. In 11 random cases, a search twice as wide and from another seed changed none by over 0.03 eV (3%). On nine bindings in Al, Cu, Mo and W, eight of them in smaller cells, r²SCAN in VASP differed by 0.012 eV (2%) on average, and by at most 0.035 eV (9%). On 27 in Al, Nb and Ta it differed by 0.029 eV (4%) on average, and most for Fe, whose moments differed too: by 0.12 eV (14%) in Ta, and by 0.23 eV in Nb, where our DFT code found no binding. In 58 tests of r²SCAN, PBEsol and RPBE on small cells, these settings gave forces within 0.5% of those at 600 eV with the default cores.", "binding_energy_eV": {"PBEsol": 1.46, "r²SCAN": 1.6, "RPBE": 1.42}, "agreement": "All find attraction. They span 0.18 eV, or 12% of their mean size.", "by_place": {"about": "PBEsol's binding at each unlike place that it relaxed, on the relaxations' mesh, plus the finer meshes' change of the best place's binding. So the other rows can be 0.1 eV off.", "columns": ["x from the core's middle (Å)", "y", "the clean site's volume (% over the crystal's)", "nearest atoms", "binding (eV)"], "rows": [[-0.2, -0.7, -2.8, "12 W at 2.53–3.04 Å", 1.46], [0.7, -0.7, -3.0, "12 W at 2.53–3.06 Å", 1.43], [-1.1, -0.7, -2.9, "12 W at 2.53–3.07 Å", 1.36], [0.5, 1.8, 16.7, "11 W at 2.64–3.26 Å", 1.17], [-0.2, -3.0, -5.0, "14 W at 2.65–3.17 Å", 0.16], [-4.7, -14.0, -0.1, "14 W at 2.76–3.14 Å", -0.03, "between the dislocations"]]}, "structures_in_PBEsol": {"about": "Of the main states. Atoms are given in Å from the guest, with z along the line, and at the core y normal to {110}. The crystal's nearest neighbours are 2.73 Å apart. A Löwdin charge depends on its basis, and suits only a comparison of the two places.", "clean_core": {"atoms_unlike_the_crystal's_by_common_neighbour_analysis_in_7.73_ang_of_line": {"other": 12}}, "at_the_core": {"ang_from_the_core's_middle": 0.7, "side": "the extra half-plane's (compressed)", "clean_site's_Voronoi_volume_percent_over_the_crystal's": -2.8, "nearest_atoms": "12 W at 2.53–3.04 Å", "ang_off_its_site": 0.06, "host_atoms_that_moved_over_0.3_bonds": 0, "Lowdin_charge_e": 0.44, "moment_added_to_the_cell_muB": 0.0, "atoms": ["Pt 0.00 0.00 0.00", "W 2.52 0.17 0.12", "W -2.52 0.19 -0.10", "W -0.88 -2.19 1.30", "W 0.88 -2.20 -1.29", "W -0.82 0.06 -2.66", "W 0.67 2.36 1.31", "W 0.83 0.05 2.66", "W -0.71 2.36 -1.29", "W 1.64 0.09 -2.43", "W -1.64 0.10 2.44", "W -1.73 -2.13 -1.29", "W 1.73 -2.14 1.30", "W 2.77 2.48 -1.23", "W -2.79 2.49 1.24"]}, "in_the_perfect_crystal": {"nearest_atoms": "14 W at 2.77–3.12 Å", "ang_off_its_site": 0.01, "host_atoms_that_moved_over_0.3_bonds": 0, "Lowdin_charge_e": 0.4, "moment_added_to_the_cell_muB": 0.0, "atoms": ["Pt 0.00 0.00 0.00", "W 0.92 -2.26 -1.31", "W 2.77 0.01 0.01", "W 0.92 0.01 2.62", "W -0.92 -2.26 1.31", "W -0.93 2.27 1.30", "W -0.93 0.01 -2.62", "W -2.78 0.01 -0.01", "W 0.92 2.27 -1.31", "W 1.80 0.01 -2.52", "W -1.80 0.00 2.52", "W 1.80 -2.20 1.27", "W -1.80 -2.20 -1.27", "W 1.80 2.21 1.27", "W -1.80 2.21 -1.28"]}}, "run_times": ["PBEsol relaxation of the host alone in the dipole's cell, with a search for lower electronic states, in our DFT code (609 atoms): 160 s on one H200.", "a search of a defect's sites and shapes, with the learned potential PET-MAD, 2 runs (216 to 609 atoms): 58 to 187 s each on 16 vCPUs (AMD EPYC).", "PBEsol relaxation of the defect in the dipole's cell, with a search for lower electronic states, in our DFT code, 6 runs (609 atoms): 124 to 137 s each on one H100.", "PBEsol single point of the host alone in the dipole's cell, on a finer mesh, in our DFT code (609 atoms): 91 s on one H200.", "PBEsol single point of the defect in the dipole's cell, on a finer mesh, in our DFT code, 2 runs (609 atoms): 90 to 100 s each on one H100.", "r²SCAN single point of the defect in the dipole's cell, with a search for lower electronic states, in our DFT code (609 atoms): 198 s on one H100.", "r²SCAN single point of the host alone in the dipole's cell, with a search for lower electronic states, in our DFT code (609 atoms): 192 s on one H200.", "RPBE single point of the defect in the dipole's cell, with a search for lower electronic states, in our DFT code (609 atoms): 110 s on one H100.", "RPBE single point of the host alone in the dipole's cell, with a search for lower electronic states, in our DFT code (609 atoms): 109 s on one H200.", "PBEsol relaxation of the host alone in the perfect supercell, with a search for lower electronic states, in our DFT code (216 atoms): 879 s on 8 vCPUs (AMD EPYC).", "PBEsol relaxation of the defect in the perfect supercell, with a search for lower electronic states, in our DFT code (216 atoms): 1,553 s on 8 vCPUs (AMD EPYC).", "PBEsol single point of the host alone in the perfect supercell, on a finer mesh, in our DFT code (216 atoms): 26 s on one H200.", "PBEsol single point of the defect in the perfect supercell, on a finer mesh, in our DFT code (216 atoms): 25 s on one H100.", "r²SCAN single point of the defect in the perfect supercell, with a search for lower electronic states, in our DFT code (216 atoms): 30 s on one H100.", "r²SCAN single point of the host alone in the perfect supercell, with a search for lower electronic states, in our DFT code (216 atoms): 1,447 s on 8 vCPUs (AMD EPYC).", "RPBE single point of the defect in the perfect supercell, with a search for lower electronic states, in our DFT code (216 atoms): 20 s on one H100.", "RPBE single point of the host alone in the perfect supercell, with a search for lower electronic states, in our DFT code (216 atoms): 934 s on 8 vCPUs (AMD EPYC)."]}